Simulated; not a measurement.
{"material": "R-3m RbDyS₂(10-14) on Pca2₁ HfO₂(110)", "family": "junctions of semiconductors and insulators", "design": {"substrate": "HfO2 Pca2_1", "film": "RbDyS2", "fit": 1}, "method": "One abrupt interface between two stoichiometric slabs in vacuum, at 0 K, with the film strained to the substrate. Indices are on the axes of each space group's standard setting. Each crystal was relaxed beforehand in r²SCAN+rVV10 in VASP. The learned potential PET-MAD ranked its faces and endings, and with D3 chose the arrangement, and but for magnetic metals and some other magnets set the film's thinning and inner displacements and each slab's far face, which DFT holds as they are. r²SCAN+rVV10 in our DFT code (PAW, 480 eV, dipole correction) relaxed up to 6 Å on each side of the interface, and the same atoms of each slab alone, for up to three pairs of endings. The values are those of the pair with the highest work of separation less the cost of its two cuts, which is the potential's less what the bare slabs gain in DFT. Band edges are those of the unstrained bulk crystals in HSE06, plus any spin–orbit shift from r²SCAN in VASP, lined up by the atoms' potentials in each slab's middle, and followed to the interface along any field there.", "check_against_measurements": {"summary": "The valence offsets were compared with published measurements on 103 pairs, whatever face was measured, and the conduction offsets on 40, many of them derived from measured gaps. They were 0.91 and 0.93 eV off (root mean square). Half of the valence offsets were within 0.38 eV, but 19 missed by over 1 eV, and the worst by 3.9 eV. Sorted afterwards, those with a face that is said to be made neutral by a partly filled plane, or with a warning of a field, did no better than predicting no change, and those with a gap of over 6 eV were about 1.2 eV off. The work and the dipole are unchecked. About a fifth of the library was added after this comparison: most of its magnets, ordered alloys and semimetals, every crystal of over 24 atoms, and those with Pr, Nd or a noble gas.", "properties": {"valence offset": {"bar": "missed, with a mean error in a change of 0.92 eV, against a bar of 0.35 and 1.76 for predicting no change", "least_change_taken_as_resolved": "0.95 eV"}, "conduction offset": {"bar": "missed, with a mean error in a change of 0.70 eV, against a bar of 0.35 and 1.42 for predicting no change", "least_change_taken_as_resolved": "0.95 eV"}}}, "known_limit": "Where our DFT code holds a lanthanide's 4f shell in the core, it uses pslibrary's PAW files with an added f projector. That projector was set by agreement with VASP, so a repeat in VASP isn't wholly independent.", "warnings": ["The 4f electrons of Dy are held in the core, as for a trivalent atom, by pslibrary's PAW files with an added f projector that was set by agreement with VASP.", "Nothing tests how far the two crystals would react in time, or whether this interface could be grown. Other faces, endings or oxygen contents can give very different values."], "substrate": {"formula": "HfO2", "space_group": "Pca2_1", "lattice_lengths_A": [5.223, 5.015, 5.037], "face": "(110)", "cells_in_the_ending": 1, "outer_planes_before_relaxing": "HfO₃, Hf at 0.4 Å, O at 0.9 Å, O at 1.3 Å", "on_the_relaxed_bare_face": "each element's outermost atom lies at a depth of 0.0 Å for O and 0.4 Å for Hf", "hse06_gap_eV": 6.04, "r2scan_rvv10_gap_without_spin_orbit_coupling_eV": 4.95, "spin_orbit_coupling_included": true, "bare_ionisation_energy_eV": 7.11, "bare_electron_affinity_eV": 1.07}, "film": {"formula": "RbDyS2", "space_group": "R-3m", "lattice_lengths_A": [4.041, 4.041, 22.827], "face": "(10-14)", "cells_in_the_ending": 1, "outer_planes_before_relaxing": "RbDyS, S at 0.5 Å, RbDyS at 3.1 Å", "on_the_relaxed_bare_face": "each element's outermost atom lies at a depth of 0.0 Å for Rb, 0.1 Å for S and 0.5 Å for Dy", "note": "The lattice lengths are the unstrained crystal's, and the bare levels the strained film's.", "hse06_gap_eV": 3.14, "r2scan_rvv10_gap_without_spin_orbit_coupling_eV": 2.6, "spin_orbit_coupling_included": true, "bare_ionisation_energy_eV": 5.19, "bare_electron_affinity_eV": 2.05}, "fit": "3 cells of RbDyS₂(10-14) on 3 of HfO₂(110), with [20-2-1] along [1-11], in 109.4 Å² and 264 atoms; the film is strained by +2.5% and −1.4% in the plane and +0.1% along its normal", "values": {"valence_offset_eV": 2.16, "conduction_offset_eV": -0.74, "work_of_separation_J_per_m2": 1.01, "shortest_distance_across_A": 2.15, "interface_dipole_eV": 0.24, "alignment": "straddling (type I), with the lower conduction edge in RbDyS₂ and the higher valence edge in RbDyS₂"}, "standard_errors": {}, "definitions": {"valence_offset_eV": "The film's valence edge less the substrate's.", "conduction_offset_eV": "The film's conduction edge less the substrate's.", "work_of_separation_J_per_m2": "The energy to part the interface into two relaxed slabs, with the film still strained.", "shortest_distance_across_A": "The shortest distance between an atom of the substrate and one of the film.", "interface_dipole_eV": "How far joining raises the film's levels against the substrate's, from where a common vacuum level puts them."}, "search": ["the learned potential PET-MAD, with D3's dispersion, relaxed 32 placings of 2 pairs of endings, and has a work of separation of 1.04 J/m² for this one", "HfO₂ ends, before relaxing and in one cell of its face, in HfO₃, Hf at 0.4 Å, O at 0.9 Å, O at 1.3 Å", "RbDyS₂ ends, before relaxing and in one cell of its face, in RbDyS, S at 0.5 Å, RbDyS at 3.1 Å", "the potential has no spin, and was given Y in place of Dy"], "other_endings": ["in the same DFT with HfO₂ ending in O, Hf₂O at 0.6 Å, O₂ at 0.9 Å, HfO₃ at 2.4 Å, which ranks 0.18 J/m² behind: valence offset +1.74 eV, conduction offset −1.16 eV, dipole −0.25 eV and work of separation 0.96 J/m², with a bare ionisation energy of 7.18 eV for HfO₂ and Dy–O nearest across (its joined cell's furthest atom, of O, moved 1.87 Å; less sure, for a rearranged joined cell and the start of a reaction or of mixing)"], "bonding": "shortest distance across 2.15 Å (Dy–O, the film's atom first); contacts within 1.17 times their covalent radii and 0.7 Å of both atoms' shortest: Dy–O 3.7 per nm² at 2.15–2.69 Å, S–Hf 2.7 per nm² at 2.50–2.76 Å, Rb–O 3.7 per nm² at 2.71–3.34 Å, Rb–Hf 0.9 per nm² at 3.41 Å", "structure": {"cell_A": [[5.037, 7.24, 0.0], [-10.074, 7.24, 0.0], [0.0, 0.0, 50.4]], "symbols": "O O O Hf Hf O O Hf Hf O O O O O O Hf Hf O O Hf Hf O O O O O O Hf Hf O O Hf Hf O O O O O O Hf Hf O O Hf Hf O O O O O O Hf Hf O O Hf Hf O O O O O O Hf Hf O O Hf Hf O O O O O O Hf Hf O O Hf Hf O O O O O O Hf Hf O O Hf Hf O O O O O O Hf Hf O O Hf Hf O O O O O O Hf Hf O O Hf Hf O O O O O O Hf Hf O O Hf Hf O O O O O O Hf Hf O O Hf Hf O O O O O O Hf Hf O O Hf Hf O O O O O O Hf Hf O O Hf Hf O O O O O O Hf Hf O O Hf Hf O O O S Rb Dy S S Rb Dy S S Rb Dy S S Rb Dy S S Rb Dy S S Rb Dy S S Rb Dy S S Rb Dy S S Rb Dy S S Rb Dy S S Rb Dy S S Rb Dy S S Rb Dy S S Rb Dy S S Rb Dy S S Rb Dy S S Rb Dy S S Rb Dy S S Rb Dy S S Rb Dy S S Rb Dy S", "substrate_atoms": 180, "positions_from_the_learned_potential_A": [[-3.82, 10.55, 6.51], [-1.64, 7.71, 6.54], [-1.22, 10.48, 6.68], [-5.0, 12.14, 6.95], [-5.1, 8.82, 6.98], [-9.23, 6.81, 7.03], [-6.81, 5.32, 7.84], [-2.51, 10.6, 8.26], [-7.53, 7.16, 8.28], [-3.76, 8.91, 8.61], [-4.29, 11.75, 8.71], [-1.22, 8.87, 8.72], [-8.82, 6.79, 10.08], [-1.81, 11.18, 10.13], [-6.3, 6.7, 10.22], [-5.02, 8.48, 10.4], [-5.06, 12.28, 10.54], [-4.33, 10.31, 10.99], [-1.82, 8.82, 11.44], [-7.55, 6.87, 11.94], [-2.52, 10.62, 12.07], [-3.78, 12.44, 12.22], [-4.34, 7.93, 12.29], [-6.29, 5.09, 12.33], [-3.78, 10.28, 13.73], [-1.82, 7.43, 13.77], [-1.26, 10.16, 13.84], [-5.03, 11.99, 13.99], [-5.03, 8.49, 14.12], [-4.34, 13.79, 14.62], [-6.86, 5.05, 15.05], [-2.52, 10.35, 15.56], [-7.55, 6.85, 15.69], [-3.78, 8.67, 15.83], [-4.34, 11.4, 15.91], [-1.26, 8.56, 15.94], [-8.81, 6.51, 17.35], [-1.82, 10.91, 17.38], [-6.29, 6.39, 17.46], [-5.03, 8.22, 17.61], [-5.03, 11.96, 17.73], [-4.35, 10.01, 18.28], [-1.82, 8.53, 18.64], [-7.55, 6.58, 19.21], [-2.49, 10.33, 19.31], [-3.76, 12.13, 19.4], [-4.29, 7.69, 19.57], [-6.28, 4.79, 19.59], [-3.71, 10.14, 21.16], [-6.75, 7.06, 21.03], [-1.18, 9.89, 21.01], [-5.06, 11.68, 21.15], [-5.0, 8.16, 21.45], [-4.16, 13.31, 21.88], [-6.63, 4.83, 22.45], [-2.39, 10.06, 22.83], [-7.58, 6.62, 22.95], [-3.59, 8.36, 22.97], [-3.5, 11.21, 23.89], [-1.05, 8.35, 23.23], [1.21, 3.31, 6.51], [-6.67, 7.71, 6.54], [-6.25, 10.48, 6.68], [0.03, 4.9, 6.95], [-0.06, 1.58, 6.98], [0.85, 6.81, 7.03], [3.27, 5.32, 7.84], [-7.55, 10.6, 8.26], [2.54, 7.16, 8.28], [-8.8, 8.91, 8.61], [0.75, 4.51, 8.71], [-6.26, 8.87, 8.72], [1.26, 6.79, 10.08], [-6.85, 11.18, 10.13], [3.78, 6.7, 10.22], [0.02, 1.24, 10.4], [-0.02, 5.04, 10.54], [0.7, 3.07, 10.99], [-6.86, 8.82, 11.44], [2.52, 6.87, 11.94], [-7.55, 10.62, 12.07], [1.26, 5.2, 12.22], [-9.38, 7.93, 12.29], [-6.29, 12.33, 12.33], [1.26, 3.04, 13.73], [-6.86, 7.43, 13.77], [-6.29, 10.16, 13.84], [0.0, 4.74, 13.99], [0.0, 1.25, 14.12], [0.69, 6.54, 14.62], [3.21, 5.05, 15.05], [-7.55, 10.35, 15.56], [2.52, 6.85, 15.69], [-8.81, 8.67, 15.83], [0.69, 4.16, 15.91], [-6.29, 8.56, 15.94], [1.26, 6.51, 17.35], [-6.86, 10.91, 17.38], [3.78, 6.39, 17.46], [0.0, 0.98, 17.61], [0.0, 4.72, 17.73], [0.69, 2.77, 18.21], [-6.89, 8.49, 18.64], [2.5, 6.56, 19.16], [-7.56, 10.3, 19.23], [1.24, 4.93, 19.45], [-9.4, 7.6, 19.65], [-6.29, 12.0, 19.54], [1.32, 2.83, 20.89], [3.17, 6.77, 21.09], [-6.22, 9.81, 20.91], [-0.0, 4.38, 21.33], [-0.17, 0.67, 21.51], [0.49, 6.28, 21.84], [-6.45, 11.76, 22.61], [-7.54, 9.95, 22.51], [2.27, 6.17, 22.95], [-8.83, 8.39, 22.85], [1.2, 4.18, 23.09], [-6.32, 8.34, 23.13], [-3.82, 3.31, 6.51], [3.4, 7.71, 6.54], [-1.22, 3.24, 6.68], [-5.0, 4.9, 6.95], [-0.06, 8.82, 6.98], [-4.19, 6.81, 7.03], [-1.77, 5.32, 7.84], [-2.51, 3.36, 8.26], [-2.5, 7.16, 8.28], [1.27, 8.91, 8.61], [-4.29, 4.51, 8.71], [-1.22, 1.63, 8.72], [-3.78, 6.79, 10.08], [-1.81, 3.94, 10.13], [-1.26, 6.7, 10.22], [0.02, 8.48, 10.4], [-5.06, 5.04, 10.54], [0.7, 10.31, 10.99], [-1.82, 1.58, 11.44], [-2.52, 6.87, 11.94], [-2.52, 3.38, 12.07], [-3.78, 5.2, 12.22], [0.69, 7.93, 12.29], [-1.26, 5.09, 12.33], [-3.78, 3.04, 13.73], [3.21, 7.43, 13.77], [-1.26, 2.92, 13.84], [-5.03, 4.74, 13.99], [0.0, 8.49, 14.12], [-4.34, 6.54, 14.62], [-1.82, 5.05, 15.05], [-2.52, 3.11, 15.56], [-2.52, 6.85, 15.69], [1.26, 8.67, 15.83], [-4.34, 4.16, 15.91], [-1.26, 1.32, 15.94], [-3.78, 6.51, 17.35], [-1.82, 3.67, 17.38], [-1.26, 6.39, 17.46], [0.0, 8.22, 17.61], [-5.03, 4.72, 17.73], [0.72, 10.02, 18.22], [-1.74, 1.28, 18.81], [-2.54, 6.58, 19.13], [-2.54, 3.08, 19.26], [-3.78, 4.93, 19.42], [0.79, 7.72, 19.55], [-1.28, 4.72, 19.66], [-3.65, 2.86, 20.98], [-1.72, 7.22, 20.89], [-1.14, 2.52, 21.47], [-5.02, 4.46, 21.29], [0.19, 8.32, 21.42], [-4.14, 6.2, 21.91], [-1.71, 4.81, 22.71], [-2.57, 2.87, 22.96], [-2.3, 6.77, 22.64], [1.66, 8.25, 22.84], [-4.43, 3.46, 23.24], [3.93, 7.15, 23.53], [-6.8, 9.87, 43.85], [-6.62, 6.47, 43.89], [-4.14, 10.04, 43.41], [-4.73, 12.79, 43.41], [-4.09, 10.12, 40.78], [-7.24, 9.18, 40.67], [-4.68, 12.86, 40.66], [-0.27, 1.07, 40.44], [-4.72, 12.8, 37.89], [-4.5, 9.47, 37.66], [-7.02, 5.85, 37.66], [-7.63, 8.56, 37.43], [-7.05, 5.84, 34.91], [-5.15, 12.17, 34.67], [-7.66, 8.54, 34.67], [1.8, 4.01, 34.44], [-7.7, 8.53, 31.92], [-2.43, 12.44, 31.69], [-4.95, 8.82, 31.69], [-5.57, 11.53, 31.45], [-4.98, 8.75, 28.96], [-8.06, 7.84, 28.67], [-5.64, 11.49, 28.71], [3.87, 7.04, 28.47], [-5.78, 11.53, 26.07], [-5.27, 8.25, 25.62], [-2.97, 11.66, 25.9], [-8.31, 7.07, 25.48], [-0.08, 5.04, 43.85], [0.1, 1.65, 43.89], [2.58, 5.21, 43.41], [1.99, 7.97, 43.41], [2.63, 5.29, 40.78], [-0.52, 4.35, 40.67], [2.04, 8.04, 40.66], [-3.63, 3.48, 40.44], [1.99, 7.97, 37.89], [2.22, 4.65, 37.66], [-0.3, 1.03, 37.66], [-0.92, 3.74, 37.43], [-0.33, 1.01, 34.91], [1.57, 7.34, 34.67], [-0.95, 3.72, 34.67], [-1.56, 6.43, 34.44], [-0.98, 3.7, 31.92], [4.28, 7.62, 31.69], [1.77, 3.99, 31.69], [1.15, 6.7, 31.45], [1.68, 3.97, 28.95], [-1.46, 3.05, 28.67], [1.16, 6.7, 28.6], [0.51, 9.3, 28.3], [1.26, 6.61, 25.56], [1.21, 3.35, 25.77], [4.06, 6.98, 25.65], [-1.94, 2.53, 25.36], [-3.44, 7.45, 43.85], [-3.26, 4.06, 43.89], [-0.78, 7.63, 43.41], [-1.37, 10.38, 43.41], [-0.73, 7.7, 40.78], [-3.88, 6.77, 40.67], [-1.32, 10.45, 40.66], [-6.99, 5.9, 40.44], [-1.37, 10.39, 37.89], [-1.14, 7.06, 37.66], [-3.66, 3.44, 37.66], [-4.27, 6.15, 37.43], [-3.69, 3.42, 34.91], [-1.79, 9.75, 34.67], [-4.3, 6.13, 34.67], [-4.92, 8.84, 34.44], [-4.34, 6.11, 31.92], [0.92, 10.03, 31.69], [-1.59, 6.41, 31.69], [-2.21, 9.12, 31.45], [-1.6, 6.34, 28.95], [-4.8, 5.4, 28.74], [-2.21, 9.06, 28.7], [-2.92, 11.74, 28.64], [-2.27, 8.96, 26.0], [-2.11, 5.69, 25.89], [0.26, 9.44, 25.29], [-5.37, 4.82, 25.72]], "relaxed_positions_A": [[-3.82, 10.55, 6.51], [-1.64, 7.71, 6.54], [-1.22, 10.48, 6.68], [-5.0, 12.14, 6.95], [-5.1, 8.82, 6.98], [-9.23, 6.81, 7.03], [-6.81, 5.32, 7.84], [-2.51, 10.6, 8.26], [-7.53, 7.16, 8.28], [-3.76, 8.91, 8.61], [-4.29, 11.75, 8.71], [-1.22, 8.87, 8.72], [-8.82, 6.79, 10.08], [-1.81, 11.18, 10.13], [-6.3, 6.7, 10.22], [-5.02, 8.48, 10.4], [-5.06, 12.28, 10.54], [-4.33, 10.31, 10.99], [-1.82, 8.82, 11.44], [-7.55, 6.87, 11.94], [-2.52, 10.62, 12.07], [-3.78, 12.44, 12.22], [-4.34, 7.93, 12.29], [-6.29, 5.09, 12.33], [-3.78, 10.28, 13.73], [-1.82, 7.43, 13.77], [-1.26, 10.16, 13.84], [-5.03, 11.99, 13.99], [-5.03, 8.49, 14.12], [-4.34, 13.79, 14.62], [-6.86, 5.05, 15.05], [-2.52, 10.35, 15.56], [-7.55, 6.85, 15.69], [-3.78, 8.67, 15.83], [-4.34, 11.4, 15.91], [-1.26, 8.56, 15.94], [-8.81, 6.51, 17.35], [-1.82, 10.91, 17.38], [-6.29, 6.39, 17.46], [-5.03, 8.22, 17.61], [-5.03, 11.96, 17.73], [-4.36, 10.01, 18.27], [-1.83, 8.53, 18.63], [-7.56, 6.58, 19.23], [-2.49, 10.33, 19.32], [-3.75, 12.13, 19.39], [-4.3, 7.68, 19.57], [-6.27, 4.78, 19.58], [-3.71, 10.15, 21.17], [-6.76, 7.06, 21.02], [-1.19, 9.87, 21.01], [-5.08, 11.68, 21.15], [-5.01, 8.15, 21.47], [-4.16, 13.3, 21.84], [-6.62, 4.83, 22.38], [-2.38, 10.09, 22.84], [-7.6, 6.56, 22.96], [-3.59, 8.38, 22.96], [-3.44, 11.36, 23.84], [-1.05, 8.34, 23.22], [1.21, 3.31, 6.51], [-6.67, 7.71, 6.54], [-6.25, 10.48, 6.68], [0.03, 4.9, 6.95], [-0.06, 1.58, 6.98], [0.85, 6.81, 7.03], [3.27, 5.32, 7.84], [-7.55, 10.6, 8.26], [2.54, 7.16, 8.28], [-8.8, 8.91, 8.61], [0.75, 4.51, 8.71], [-6.26, 8.87, 8.72], [1.26, 6.79, 10.08], [-6.85, 11.18, 10.13], [3.78, 6.7, 10.22], [0.02, 1.24, 10.4], [-0.02, 5.04, 10.54], [0.7, 3.07, 10.99], [-6.86, 8.82, 11.44], [2.52, 6.87, 11.94], [-7.55, 10.62, 12.07], [1.26, 5.2, 12.22], [-9.38, 7.93, 12.29], [-6.29, 12.33, 12.33], [1.26, 3.04, 13.73], [-6.86, 7.43, 13.77], [-6.29, 10.16, 13.84], [0.0, 4.74, 13.99], [0.0, 1.25, 14.12], [0.69, 6.54, 14.62], [3.21, 5.05, 15.05], [-7.55, 10.35, 15.56], [2.52, 6.85, 15.69], [-8.81, 8.67, 15.83], [0.69, 4.16, 15.91], [-6.29, 8.56, 15.94], [1.26, 6.51, 17.35], [-6.86, 10.91, 17.38], [3.78, 6.39, 17.46], [0.0, 0.98, 17.61], [0.0, 4.72, 17.73], [0.69, 2.77, 18.21], [-6.91, 8.49, 18.62], [2.5, 6.56, 19.17], [-7.56, 10.3, 19.24], [1.24, 4.93, 19.42], [-9.41, 7.6, 19.63], [-6.29, 12.0, 19.54], [1.32, 2.85, 20.89], [3.15, 6.77, 21.07], [-6.22, 9.8, 20.9], [-0.01, 4.37, 21.36], [-0.19, 0.64, 21.53], [0.5, 6.27, 21.83], [-6.47, 11.75, 22.59], [-7.54, 9.92, 22.51], [2.26, 6.16, 22.97], [-8.82, 8.36, 22.82], [1.18, 4.16, 23.1], [-6.32, 8.31, 23.13], [-3.82, 3.31, 6.51], [3.4, 7.71, 6.54], [-1.22, 3.24, 6.68], [-5.0, 4.9, 6.95], [-0.06, 8.82, 6.98], [-4.19, 6.81, 7.03], [-1.77, 5.32, 7.84], [-2.51, 3.36, 8.26], [-2.5, 7.16, 8.28], [1.27, 8.91, 8.61], [-4.29, 4.51, 8.71], [-1.22, 1.63, 8.72], [-3.78, 6.79, 10.08], [-1.81, 3.94, 10.13], [-1.26, 6.7, 10.22], [0.02, 8.48, 10.4], [-5.06, 5.04, 10.54], [0.7, 10.31, 10.99], [-1.82, 1.58, 11.44], [-2.52, 6.87, 11.94], [-2.52, 3.38, 12.07], [-3.78, 5.2, 12.22], [0.69, 7.93, 12.29], [-1.26, 5.09, 12.33], [-3.78, 3.04, 13.73], [3.21, 7.43, 13.77], [-1.26, 2.92, 13.84], [-5.03, 4.74, 13.99], [0.0, 8.49, 14.12], [-4.34, 6.54, 14.62], [-1.82, 5.05, 15.05], [-2.52, 3.11, 15.56], [-2.52, 6.85, 15.69], [1.26, 8.67, 15.83], [-4.34, 4.16, 15.91], [-1.26, 1.32, 15.94], [-3.78, 6.51, 17.35], [-1.82, 3.67, 17.38], [-1.26, 6.39, 17.46], [0.0, 8.22, 17.61], [-5.03, 4.72, 17.73], [0.72, 10.02, 18.21], [-1.76, 1.28, 18.78], [-2.54, 6.59, 19.14], [-2.53, 3.07, 19.27], [-3.77, 4.93, 19.4], [0.76, 7.71, 19.54], [-1.27, 4.71, 19.66], [-3.65, 2.84, 20.95], [-1.73, 7.2, 20.9], [-1.14, 2.51, 21.46], [-5.0, 4.46, 21.27], [0.19, 8.31, 21.43], [-4.14, 6.2, 21.89], [-1.74, 4.8, 22.69], [-2.58, 2.86, 22.95], [-2.32, 6.78, 22.67], [1.67, 8.24, 22.82], [-4.45, 3.42, 23.2], [3.94, 7.14, 23.5], [-6.8, 9.89, 43.83], [-6.62, 6.5, 43.88], [-4.14, 10.06, 43.39], [-4.72, 12.82, 43.4], [-4.09, 10.14, 40.76], [-7.23, 9.2, 40.65], [-4.67, 12.89, 40.65], [-0.27, 1.09, 40.43], [-4.72, 12.82, 37.88], [-4.5, 9.5, 37.64], [-7.01, 5.88, 37.64], [-7.63, 8.59, 37.41], [-7.05, 5.86, 34.89], [-5.14, 12.19, 34.66], [-7.66, 8.57, 34.66], [1.8, 4.04, 34.42], [-7.69, 8.55, 31.9], [-2.43, 12.47, 31.67], [-4.95, 8.85, 31.67], [-5.56, 11.56, 31.44], [-4.97, 8.79, 28.93], [-8.06, 7.87, 28.69], [-5.63, 11.51, 28.71], [3.87, 7.05, 28.45], [-5.76, 11.55, 26.04], [-5.28, 8.25, 25.64], [-2.96, 11.7, 25.91], [-8.32, 7.11, 25.48], [-0.08, 5.07, 43.83], [0.1, 1.67, 43.88], [2.58, 5.24, 43.39], [1.99, 7.99, 43.4], [2.63, 5.31, 40.76], [-0.52, 4.38, 40.65], [2.04, 8.06, 40.65], [-3.63, 3.51, 40.43], [2.0, 8.0, 37.88], [2.22, 4.67, 37.64], [-0.3, 1.05, 37.64], [-0.91, 3.76, 37.41], [-0.33, 1.03, 34.89], [1.57, 7.36, 34.66], [-0.94, 3.74, 34.66], [-1.56, 6.45, 34.42], [-0.98, 3.72, 31.9], [4.29, 7.64, 31.67], [1.77, 4.02, 31.67], [1.15, 6.73, 31.44], [1.68, 4.0, 28.93], [-1.46, 3.07, 28.69], [1.16, 6.72, 28.66], [0.5, 9.32, 28.24], [1.27, 6.6, 25.51], [1.22, 3.34, 25.79], [4.05, 7.0, 25.66], [-1.94, 2.54, 25.35], [-3.44, 7.48, 43.83], [-3.26, 4.09, 43.88], [-0.78, 7.65, 43.39], [-1.37, 10.4, 43.4], [-0.73, 7.73, 40.76], [-3.88, 6.79, 40.65], [-1.32, 10.48, 40.65], [-6.99, 5.92, 40.43], [-1.36, 10.41, 37.88], [-1.14, 7.09, 37.64], [-3.66, 3.46, 37.64], [-4.27, 6.17, 37.41], [-3.69, 3.45, 34.89], [-1.78, 9.78, 34.66], [-4.3, 6.16, 34.66], [-4.92, 8.86, 34.42], [-4.33, 6.14, 31.9], [0.93, 10.05, 31.67], [-1.59, 6.43, 31.67], [-2.21, 9.14, 31.44], [-1.59, 6.38, 28.92], [-4.79, 5.44, 28.72], [-2.21, 9.09, 28.71], [-2.91, 11.76, 28.64], [-2.29, 9.02, 25.95], [-2.06, 5.71, 25.89], [0.26, 9.44, 25.29], [-5.35, 4.86, 25.64]], "largest_force_eV_per_A": 0.072}, "run_times": ["structure search with the learned potential PET-MAD and D3 (264 atoms): 804 s on 16 vCPUs (AMD EPYC).", "r²SCAN+rVV10 potentials and edges of a bulk crystal in our DFT code, 2 runs (4 to 12 atoms): 4 to 10 s each on 16 vCPUs (AMD EPYC, Intel Xeon).", "HSE06 band edges of a bulk crystal in our DFT code (12 atoms): 11 s on 16 vCPUs (AMD EPYC).", "HSE06 band edges of a bulk crystal in our DFT code (4 atoms): 16 s on 16 vCPUs (AMD EPYC).", "r²SCAN+rVV10 relaxation of a slab in our DFT code, 5 runs (84 to 264 atoms): 89 to 2,309 s each on 16 vCPUs (Intel Xeon).", "r²SCAN+rVV10 single point of a slab in our DFT code, 2 runs (264 atoms): 367 to 404 s each on 60 vCPUs (Intel Xeon).", "r²SCAN+rVV10 single point of a slab in our DFT code, 3 runs (84 to 180 atoms): 100 to 311 s each on 16 vCPUs (Intel Xeon)."]}